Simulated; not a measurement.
{"property": "binding of a point defect to a dislocation", "host": "Cu", "host_structure": "fcc", "dislocation": "1/2⟨110⟩ 60° dislocation", "burgers_vector": "1/2⟨110⟩, 2.52 Å long", "line": "⟨110⟩", "glide_plane": "{111}", "defect": "P in place of Cu", "series": ["Substitutes for Cu, and its vacancy, at the 1/2⟨110⟩ 60° dislocation in Cu, by defect", "P in place of Cu at the dislocations of Cu, by dislocation", "Substitutional P at the 1/2⟨110⟩ 60° dislocation in fcc elements, by host"], "definition": "The defect's energy in the perfect crystal less that at its best place found at the core, each over the same cell without it, so that a positive value means attraction. The defect is defined by the atoms added and removed, and may take any shape.", "cell": "A periodic cell of 630 atoms, 7.6 Å long along the line, has two straight dislocations of opposite sign. Each lies 22 Å from the nearest other, and the cell was strained to cancel its mean normal stresses across the line, which leaves shear stresses of up to 0.9 GPa. Like dislocations repeat every 38 Å on a glide plane, which makes a split or spread core narrower than a lone one. One dislocation takes the defect.", "method": "Plane-wave PAW DFT in our DFT code, at 0 K, with no vibrations or spin–orbit coupling. Every run has a cutoff of 330 eV (the middle of its fade, and below the program's default for many elements), with our DFT code's larger frozen core for Cu, and Gaussian smearing of 0.25 eV. PBEsol relaxed the structures, at its own lattice. The values in r²SCAN and RPBE are single points on those, scaled to each one's own volume. Each supercell's energy follows our DFT code's search for lower electronic states, magnetic ones included. The reference is a perfect supercell of 243 atoms with the same length along the line. Forces are under 0.02 eV/Å, with the atoms over 10 Å across the line from the defect held, on a 1×1×2 k-mesh that is shifted by a quarter step. Half-shifted meshes of 2×3×8 and 3×3×8 in the two cells, run from the same moments with no new search, change PBEsol's binding by -0.10 eV, which is added to each method's value. They also decide between places within 0.08 eV.", "search": "At the core the learned potential PET-MAD made 42 relaxations, from unlike sites and from random leaps. DFT relaxed 4 structures: the lowest of those and some sites picked for their strain or bonding. The perfect crystal was searched likewise, with 1 in DFT.", "known_errors": "This kind of calculation narrowly missed its check against measurements. r²SCAN gave 9 of 13 bindings within a factor of 1.5 (median error 18%), while H in Al, N in Fe, O in Ta and Ag in Al were 36 to 70% too weak. Differences between like cases had 13 of 16 signs right, but a median error of 53%, where 50% was allowed. That covers only the hosts Al, Fe, Ni, Cu, Ag, Ta and W. In a test with embedded-atom potentials, this cell bound a vacancy 15% more strongly in Al and 26% more strongly in Cu than a cell over twice as wide. In 5 DFT repeats, a line at least half as long again changed the binding by 0.015 eV (3%) on average. In 11 random cases, a search twice as wide and from another seed changed none by over 0.03 eV (3%). On nine bindings in Al, Cu, Mo and W, eight of them in smaller cells, r²SCAN in VASP differed by 0.012 eV (2%) on average, and by at most 0.035 eV (9%). On 27 in Al, Nb and Ta it differed by 0.029 eV (4%) on average, and most for Fe, whose moments differed too: by 0.12 eV (14%) in Ta, and by 0.23 eV in Nb, where our DFT code found no binding. In 58 tests of r²SCAN, PBEsol and RPBE on small cells, these settings gave forces within 0.5% of those at 600 eV with the default cores.", "binding_energy_eV": {"PBEsol": 0.28, "r²SCAN": 0.28, "RPBE": 0.25}, "agreement": "All find attraction. They span 0.03 eV, or 11% of their mean size.", "by_place": {"about": "PBEsol's binding at each unlike place that it relaxed, on the relaxations' mesh, plus the finer meshes' change of the best place's binding. So the other rows can be 0.1 eV off.", "columns": ["x from the core's middle (Å)", "y", "the clean site's volume (% over the crystal's)", "nearest atoms", "binding (eV)"], "rows": [[-3.4, -0.9, -2.9, "11 Cu at 2.37–2.55 Å", 0.28], [-1.3, -0.9, -2.4, "11 Cu at 2.37–2.57 Å", 0.26], [-3.1, 1.3, 5.9, "12 Cu at 2.40–2.89 Å", 0.08], [15.7, -0.4, -0.2, "12 Cu at 2.49–2.54 Å", 0.04, "between the dislocations"]]}, "structures_in_PBEsol": {"about": "Of the main states. Atoms are given in Å from the guest, with z along the line, and at the core y normal to {111}. The crystal's nearest neighbours are 2.52 Å apart. A Löwdin charge depends on its basis, and suits only a comparison of the two places.", "clean_core": {"atoms_unlike_the_crystal's_by_common_neighbour_analysis_in_2.52_ang_of_line": {"hcp": 6, "other": 5}}, "at_the_core": {"ang_from_the_core's_middle": 3.5, "side": "the extra half-plane's (compressed)", "clean_site's_Voronoi_volume_percent_over_the_crystal's": -2.9, "nearest_atoms": "11 Cu at 2.37–2.55 Å", "ang_off_its_site": 0.03, "host_atoms_that_moved_over_0.3_bonds": 0, "Lowdin_charge_e": -0.87, "moment_added_to_the_cell_muB": 0.0, "atoms": ["P 0.00 0.00 0.00", "Cu 2.02 0.06 1.23", "Cu -2.02 0.11 -1.24", "Cu -2.02 0.10 1.25", "Cu 2.02 0.06 -1.25", "Cu 0.11 2.09 -1.20", "Cu 0.65 -2.06 1.19", "Cu 0.11 2.11 1.30", "Cu -1.45 -2.01 -0.06", "Cu 0.00 0.01 2.54", "Cu 0.00 0.00 -2.54", "Cu 0.66 -2.08 -1.33", "Cu -2.29 2.24 0.05", "Cu 2.50 2.17 0.05", "Cu 2.78 -2.05 -0.09", "Cu -1.47 -2.04 2.48", "Cu -1.46 -2.03 -2.59"]}, "in_the_perfect_crystal": {"nearest_atoms": "12 Cu at 2.51–2.52 Å", "ang_off_its_site": 0.0, "host_atoms_that_moved_over_0.3_bonds": 0, "Lowdin_charge_e": -0.87, "moment_added_to_the_cell_muB": 0.0, "atoms": ["P 0.00 0.00 0.00", "Cu -0.73 2.05 1.26", "Cu 0.73 -2.05 -1.26", "Cu 0.73 -2.05 1.26", "Cu -2.18 0.00 -1.26", "Cu -0.72 2.05 -1.26", "Cu -2.18 0.00 1.26", "Cu 2.18 0.00 1.26", "Cu 2.18 0.00 -1.26", "Cu -1.45 -2.06 0.00", "Cu 1.45 2.06 0.00", "Cu 0.00 0.00 -2.52", "Cu 0.00 0.00 2.52", "Cu -1.46 -2.07 -2.53", "Cu 1.47 2.07 2.53", "Cu -2.93 2.07 0.00", "Cu 2.93 -2.07 0.00", "Cu -1.47 -2.07 2.54", "Cu 1.47 2.07 -2.53"]}}, "run_times": ["PBEsol relaxation of the host alone in the dipole's cell, with a search for lower electronic states, in our DFT code (630 atoms): 127 s on one H100.", "a search of a defect's sites and shapes, with the learned potential PET-MAD, 2 runs (243 to 630 atoms): 90 to 167 s each on 16 vCPUs (AMD EPYC, Intel Xeon).", "PBEsol relaxation of the defect in the dipole's cell, with a search for lower electronic states, in our DFT code, 4 runs (630 atoms): 116 to 120 s each on one H100.", "PBEsol single point of the host alone in the dipole's cell, on a finer mesh, in our DFT code (630 atoms): 132 s on one H100.", "PBEsol single point of the defect in the dipole's cell, on a finer mesh, in our DFT code, 2 runs (630 atoms): 242 to 248 s each on one H100.", "r²SCAN single point of the defect in the dipole's cell, with a search for lower electronic states, in our DFT code (630 atoms): 184 s on one H100.", "r²SCAN single point of the host alone in the dipole's cell, with a search for lower electronic states, in our DFT code (630 atoms): 168 s on one H200.", "RPBE single point of the defect in the dipole's cell, with a search for lower electronic states, in our DFT code (630 atoms): 111 s on one H100.", "RPBE single point of the host alone in the dipole's cell, with a search for lower electronic states, in our DFT code (630 atoms): 108 s on one H200.", "PBEsol relaxation of the host alone in the perfect supercell, with a search for lower electronic states, in our DFT code (243 atoms): 452 s on 16 vCPUs (AMD EPYC).", "PBEsol relaxation of the defect in the perfect supercell, with a search for lower electronic states, in our DFT code (243 atoms): 1,503 s on 16 vCPUs (Intel Xeon).", "PBEsol single point of the host alone in the perfect supercell, on a finer mesh, in our DFT code (243 atoms): 25 s on one H100.", "PBEsol single point of the defect in the perfect supercell, on a finer mesh, in our DFT code (243 atoms): 23 s on one H100.", "r²SCAN single point of the defect in the perfect supercell, with a search for lower electronic states, in our DFT code (243 atoms): 29 s on one H100.", "r²SCAN single point of the host alone in the perfect supercell, with a search for lower electronic states, in our DFT code (243 atoms): 711 s on 16 vCPUs (AMD EPYC).", "RPBE single point of the defect in the perfect supercell, with a search for lower electronic states, in our DFT code (243 atoms): 20 s on one H100.", "RPBE single point of the host alone in the perfect supercell, with a search for lower electronic states, in our DFT code (243 atoms): 420 s on 16 vCPUs (AMD EPYC)."]}